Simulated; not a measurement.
{"formula": "Cu3GeO4", "space_group": "I-42m", "property": "plasma frequency and Fermi velocity", "method": {"name": "r²SCAN+U (U = 3 eV on Cu)", "program": "The DFT code and BoltzTraP2 26.3.1", "known_error": "In our tests on 28 metals, its plasma frequencies missed the measured ones by 13% in the median and were mostly too high, most of all in the magnets Fe and FeSn, at 1.7 and 2.6 times the measured."}, "notes": ["BoltzTraP2 interpolated the bands from 520 irreducible k-points. The sums over the Fermi surface are at 300 K, without spin–orbit coupling. The plasma frequency is Drude's, unscreened. All electrons are taken to have one mean free path λ, which isn't calculated. Correlations that make electrons heavier are left out.", "These figures depend on the U, and this method can leave a real Mott insulator metallic.", "These are the figures of the magnetic order that is given, and can change much with that order.", "The remaining notes are on the crystal's structure and ground state.", "r²SCAN+U can choose the wrong magnetic order, or give one to a crystal that really has none."], "caution": "Some of these results are doubtful; see the notes after them.", "values": {"plasma_frequency_eV": 0.54, "rms_fermi_velocity_1e5_m_per_s": 0.94, "resistivity_times_mean_free_path_1e-16_ohm_m2": 169, "lowest_plasma_frequency_eV": 0.46, "highest_plasma_frequency_eV": 0.58, "resistivity_times_mean_free_path_along_best_axis_1e-16_ohm_m2": 157, "resistivity_times_mean_free_path_along_worst_axis_1e-16_ohm_m2": 202, "spin_polarisation_of_current_percent": -100}, "structure": {"cell": {"a": 4.534, "c": 9.146}, "sites": [["Cu", "2a", 0, 0, 0], ["Cu", "4d", 0, 0.5, 0.25], ["Ge", "2b", 0, 0, 0.5], ["O", "8i", 0.2282, 0.2282, 0.3926]], "relaxed_in": "r²SCAN+U (U = 3 eV on Cu)", "starting_structure": "a guess, made by putting other elements into a known structure and scaling its cell"}, "ground_state": {"method": "r²SCAN+U", "program": "dft", "energy_above_hull_meV_per_atom": 107, "magnetic_order": "ferromagnetic", "kind_of_order_is_decided_in_this_method": false}, "notes_on_the_results": {"notes": ["The plasma frequency is 0.58 eV in the ab plane and 0.46 along c, with a root mean square of 0.54.", "The resistivity times λ is 157 × 10⁻¹⁶ Ω m² in the ab plane and 202 along c, with a harmonic mean of 169.", "The mean plasma frequency is 0.01 eV for the majority spin and 0.54 eV for the minority spin, which add in squares. In these sums the two spins have 0.00 and 0.15 states per eV and atom. With one relaxation time, the current's spin polarisation is 100%, in favour of the minority spin.", "In this method it has few carriers, whose number rests on a slight overlap of the bands, so these figures are only rough.", "The remaining notes are on the crystal's structure and ground state.", "The magnetic order is undecided, since the lowest states are too close to rank with confidence.", "The gap depends on the order: in r²SCAN+U and on the same k-points, another state, with opposed spins and no net moment, has a gap of 0.23 eV.", "The crystal comes out as a metal with its U, which suits insulators: a U favours moments, and an order of charges or orbitals that would open a gap can be missed."]}, "run_times": {"this_property": ["r²SCAN+U single point with band energies, 5 runs (8 atoms, 1,024 k-points, spin-polarised): from 16 s (bands at 84 k-points) to 33 s (bands at 520 k-points) on 16 vCPUs (AMD EPYC), summing to 1.9 min.", "BoltzTraP2, band interpolation and Boltzmann transport, 3 runs (8 atoms, 8 bands): from 5 s (84 irreducible k-points) to 6 s (520 irreducible k-points) on 4 vCPUs (Intel Xeon), summing to 16 s.", "Together these used 31 vCPU-minutes."]}}